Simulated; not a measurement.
{"formula": "BaNi3Sn2", "space_group": "P6_3/mmc", "property": "plasma frequency and Fermi velocity", "method": {"name": "r²SCAN", "program": "The DFT code and BoltzTraP2 26.3.1", "known_error": "In our tests on 28 metals, its plasma frequencies missed the measured ones by 13% in the median and were mostly too high, most of all in the magnets Fe and FeSn, at 1.7 and 2.6 times the measured."}, "notes": ["BoltzTraP2 interpolated the bands from 480 irreducible k-points. The sums over the Fermi surface are at 300 K, without spin–orbit coupling. The plasma frequency is Drude's, unscreened. All electrons are taken to have one mean free path λ, which isn't calculated. Correlations that make electrons heavier are left out."], "values": {"plasma_frequency_eV": 4.25, "rms_fermi_velocity_1e5_m_per_s": 4.81, "resistivity_times_mean_free_path_1e-16_ohm_m2": 14.1, "lowest_plasma_frequency_eV": 2.56, "highest_plasma_frequency_eV": 4.88, "resistivity_times_mean_free_path_along_best_axis_1e-16_ohm_m2": 10.9, "resistivity_times_mean_free_path_along_worst_axis_1e-16_ohm_m2": 34.0}, "structure": {"cell": {"a": 4.223, "c": 16.15}, "sites": [["Ba", "2b", 0, 0, 0.25], ["Ni", "2a", 0, 0, 0], ["Ni", "4f", "1/3", "2/3", 0.0577], ["Sn", "4f", "1/3", "2/3", 0.5965]], "relaxed_in": "r²SCAN", "starting_structure": "a guess, made by putting other elements into a known structure and scaling its cell"}, "ground_state": {"method": "r²SCAN", "program": "dft", "energy_above_hull_meV_per_atom": 77, "magnetic_order": "none"}, "notes_on_the_results": {"notes": ["The plasma frequency is 4.88 eV in the ab plane and 2.56 along c, with a root mean square of 4.25. On their own k-mesh, these sums have 0.62 states per eV and atom at the Fermi level.", "The resistivity times λ is 10.9 × 10⁻¹⁶ Ω m² in the ab plane and 34.0 along c, with a harmonic mean of 14.1."]}, "run_times": {"this_property": ["r²SCAN single point with band energies (12 atoms, 243 k-points, bands at 32 k-points): 21 s on 4 vCPUs (AMD EPYC).", "r²SCAN single point with band energies, 6 runs (12 atoms, 243 k-points): from 12 s (bands at 90 k-points) to 22 s (bands at 320 k-points) on 16 vCPUs, summing to 1.8 min.", "BoltzTraP2, band interpolation and Boltzmann transport, 4 runs (12 atoms, 10 bands): from 5 s (32 irreducible k-points) to 8 s (480 irreducible k-points) on 4 vCPUs (AMD EPYC), summing to 28 s.", "Together these used 32 vCPU-minutes."]}}